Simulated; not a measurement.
{"formula": "RaRuTeO6", "space_group": "P312", "property": "magnetic ground state among collinear orders", "method": {"name": "r²SCAN", "program": "dft", "known_error": "On insulators without a U in our tests, it told rightly whether a magnet has a net moment or is an antiferromagnet in 124 of 135, missed measured ordered moments by 0.4 μB on average, and gave an order to 9 of 22 that really have none."}, "notes": ["The moments are spins alone, and a site's is that within a sphere whose radius is about 0.4 of its atom's shortest bond. That holds only a third to three quarters of a 4d or 5d ion's spin.", "The values with spin–orbit coupling rest on a further run, with no atom moved and the spins started along c. All the others leave it out.", "Nearly all the compounds of Ra from which the hull is built are copies of like elements' compounds, so a missing competing phase is likelier than usual.", "The magnetic orders were compared without spin–orbit coupling, which is strong on Ru, and can change which is lowest."], "caution": "Some of these results are doubtful; see the notes after them.", "structure": {"cell": {"a": 5.289, "c": 5.94}, "sites": [["Ra", "1a", 0, 0, 0], ["Ru", "1d", "1/3", "2/3", 0.5], ["Te", "1f", "2/3", "1/3", 0.5], ["O", "6l", 0.3936, 0.0064, 0.6866]], "relaxed_in": "r²SCAN", "starting_structure": "a guess, made by putting other elements into another crystal's structure, with its cell estimated from like compounds, by learned potentials and a fit to DFT's volumes"}, "values": {"magnetic_order": "antiferromagnetic", "kind_of_order_is_decided_in_this_method": true, "net_moment_μB_per_formula_unit": 0.0, "site_moments_μB": {"Ru": [1.16, -1.16], "O": [0.07, -0.07]}, "with_spin_orbit": {"sizes_of_spin_moments_μB": {"Ru": 1.15}}, "without_it_on_the_same_k_points": {"sizes_of_spin_moments_μB": {"Ru": 1.16}}, "list_of_orders": [{"order": "the ground state's order (spins opposed in none of the Ru–Ru pairs at 5.29 Å and all at 5.94 Å)", "energy_meV_per_magnetic_atom": -1.3}, {"order": "parallel spins", "energy_meV_per_magnetic_atom": 0}, {"order": "spins opposed in 1/3 of the Ru–Ru pairs at 5.29 Å and all at 5.94 Å", "energy_meV_per_magnetic_atom": 4.8}, {"order": "spins opposed in 2/3 of the Ru–Ru pairs at 5.29 Å and none at 5.94 Å", "energy_meV_per_magnetic_atom": 10.4}]}, "ground_state": {"method": "r²SCAN", "program": "dft", "energy_above_hull_meV_per_atom": 0}, "notes_on_the_results": {"notes": ["By their coarse meshes of k-points, the list's energies can be several meV off.", "Spins are parallel out to 5.29 Å, and opposed in all of the Ru–Ru pairs at 5.94 Å and in all at 7.95 Å. The spins form alternating (001) layers, 5.9 Å apart.", "This is the lowest state found from six collinear starts. The list's distances and energies, per Ru, are from rougher runs with fewer k-points, on the structure relaxed from parallel spins. With the full k-points, and relaxed only where that promised a gain, this state lies 1.3 meV per Ru below parallel spins. Relaxing this order promised next to no gain, so its structure is the one to which the parallel start relaxed. The list leaves out further states, from +10.9 up.", "Without a U, the gap in r²SCAN of a compound with moments on an open d shell can be several times too narrow."]}}